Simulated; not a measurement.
{"reaction": "MoO2I2 + Si2Cl6 → MoO2(SiCl3)I + SiCl3I", "what": "Silylation in the gas: I on Mo changes places with SiCl3 on the Si of Si2Cl6.", "about": "One reaction of two uncharged molecules in the gas. The first is a precursor for atomic layer or chemical vapour deposition, a fragment of one or the product of its earlier exchanges, and the other a co-reactant, etchant, by-product or radical that it may meet. Such reactions run where doses overlap, and are only analogues of those on a surface. The reaction was listed by rule, so the same pair may react faster in another way, and its molecules may never have been made. Each is taken as a monomer, though some, such as BH3 and many of Al's, dimerise. Formulas show which atoms are joined, and no multiple bonds.", "method": {"program": "PySCF 2.15.1, in Gaussian basis sets with density fitting. Elements beyond Kr have scalar-relativistic core potentials, and lighter ones no relativity.", "search": "The learned potential OrbMol-v2 searched each molecule's shapes, conformers and spins. It sought the path from random guesses with the bonds half made, and by drawing the free molecules together, and followed each saddle down on both sides. Isomers of one complex are taken to interconvert freely.", "structures": "The lowest few forms of each molecule and the lowest path's saddles were relaxed in ωB97X-D3(BJ), in def2-TZVP with def2-SVP on C and H. So were that path's intermediates, and the reactants' complex and the deepest one where the potential binds them by over 34 kJ/mol, in one whole spin. That functional also gave the harmonic vibrations (by finite differences), the dipoles, the Mayer bond orders and the Hirshfeld charges, whose free atoms are spherical, spin-restricted Hartree–Fock ones.", "energies": "Single points on those structures in def2-TZVPD, with no counterpoise correction. ωB97M-V is the main method, and each molecule has the spin that is lowest in it. Open shells are unrestricted, and so is a singlet saddle, pair's complex or molecule with a partly filled d shell, where ωB97X-D3(BJ) finds that lower. Those states were tested for stability only in that functional, from which the others start. The d⁰ molecules of Cr, Ru and Os were tested too, unless a doubt says otherwise, but are taken as open shells only where all four functionals prefer that by 8 kJ/mol or more, since exact exchange favours it. Other singlet molecules are restricted and untested. r²SCAN has no exact exchange, and usually puts barriers too low. Spin–orbit coupling is left out, but for the levels of free O, OH and halogen atoms, which are from separate first-order PBE0 runs in our DFT code.", "CCSD(T)": "On restricted Hartree–Fock orbitals with a frozen core, in def2-TZVPP, plus MP2's change on going to def2-QZVPP. It isn't extrapolated to a complete basis. Transition metals' outer s and p shells, and the d shells of Ga to Br and In to I, are correlated in these valence bases with no counterpoise correction, which overbinds their saddles and complexes (by up to 26 kJ/mol, or 39%, in a few tests in MP2).", "thermal_terms": "Ideal gases at 1 bar, of rigid rotors with unscaled harmonic vibrations, each in one conformer. The entropy of modes under about 100 cm⁻¹ is damped by Grimme's formula. All the methods share these terms.", "rates": "Transition-state theory from the free reactants over each saddle, with Eckart's tunnelling. That is in series with their meeting, as hard spheres 5 Å across, and with the products' parting, by detailed balance with such a meeting (or for a single product, with its falling apart at kT/h). They're forward rates, in the limit of high pressure, with any complex in a steady state. An error of 10 kJ/mol changes one eightfold at 300 °C. The shared entropies' error can be tenfold too, and isn't in the spread."}, "known_errors": ["Against measurements on small molecules, ωB97M-V missed three of our five marks. Its reaction enthalpies are off by 7 kJ/mol on average (8%) in 27 cases with no transition metal, which passed, and by 20 (24%) in 14 with one, which missed. Its 16 rates of abstraction are off threefold on average, which passed. Its 12 other rates are off twentyfold, and their changes between like cases by 106%, which missed. The worst are its only two of transition metals: Ti(NMe2)4 with NH3 is ten million times too slow, for no known reason, and Fe(CO)4 with H2, which changes spin, 20,000 times too fast. Its 20 activation energies are off by 7 kJ/mol (42%), which missed. In that order CCSD(T), which lacks that Ti case, is off by 6%, 16%, elevenfold, eightfold and 21%. Four more cases have no calculated rate. Nearly all the rates are of silanes and germanes, and none is of Mo, W, Ru, Rh or Ir, nor of an exchange between centres, a silylation, an addition to an oxo or a transfer of O.", "In 47 random cases with a rate, most of them small, a separate search from other random starts gave one over ten times higher in 1 (2%), by 300,000 times, and over ten times lower in 2.", "DFT refines only the potential's lowest saddle for a stage, unless that fails. "], "molecules": {"MoO2I2": {"spin": "singlet", "reacting_bonds": ["Mo–I 2.57 Å, order 1.12"], "charges_e": ["Mo +0.75"], "dipole_D": 1.74, "symmetry_number": 2}, "Si2Cl6": {"spin": "singlet", "reacting_bonds": ["Si–Si 2.31 Å, order 0.90"], "charges_e": ["Si +0.24"], "dipole_D": 0.0, "symmetry_number": 6}, "MoO2(SiCl3)I": {"spin": "singlet", "reacting_bonds": ["Mo–Si 2.53 Å, order 0.89"], "charges_e": ["Mo +0.70"], "dipole_D": 1.9, "symmetry_number": 1}, "SiCl3I": {"spin": "singlet", "reacting_bonds": ["Si–I 2.39 Å, order 1.24"], "charges_e": ["Si +0.29"], "dipole_D": 0.48, "symmetry_number": 3}}, "reaction_enthalpy_at_298_K_kJ_mol": {"ωB97M-V": 38.9, "PW6B95-D3(BJ)": 48.4, "PBE0-D3(BJ)": 50.3, "r²SCAN-D4": 58.0, "CCSD(T)": 49.9, "range": "19.1 kJ/mol, 39% of their mean size", "signs": "agree"}, "of_which_zero_point_kJ_mol": -1.1, "reaction_entropy_at_298_K_J_mol_K": 15.9, "ωB97M-V_reaction_free_energy_at_1_bar_kJ_mol": {"100 °C": 33.0, "200 °C": 31.5, "300 °C": 30.0, "400 °C": 28.6}, "paths": [{"whole_spin": "singlet", "tries": 192, "path": "The lowest that one search found. A lower one may exist.", "another_search": "Those tries were in two searches, and the other's path is 0.0 powers of ten slower at 300 °C in ωB97M-V.", "stages": [{"saddle_between": "the reactants' complex and the products' complex, by descents in DFT", "imaginary_mode_cm-1": "125i", "enthalpy_over_the_free_reactants_at_298_K_kJ_mol": {"ωB97M-V": 233.2, "PW6B95-D3(BJ)": 201.8, "PBE0-D3(BJ)": 217.9, "r²SCAN-D4": 235.5, "range": "33.7 kJ/mol, 15% of their mean size", "signs": "agree"}, "of_which_zero_point_kJ_mol": 1.5, "entropy_at_298_K_J_mol_K": -202.5, "parting": ["Mo–I 2.80 Å, order 0.71", "Si–Si 2.64 Å, order 0.54"], "forming": ["Mo–Si 2.84 Å, order 0.34", "Si–I 2.71 Å, order 0.61"], "other_bonds_between_the_two": ["Mo–Si 3.12 Å, order 0.23", "Mo–Cl 2.80 Å, order 0.31"], "charge_on_the_first_reactants_atoms_e": 0.0, "structure_Å": "Mo 0.00 0.00 0.00; I -1.02 2.37 -0.19; I -2.40 -1.05 0.99; O 1.26 -0.03 -1.10; O 0.75 0.02 1.47; Cl 0.19 -2.54 2.75; Si -0.48 -2.96 0.88; Cl -1.89 -4.42 1.02; Cl 1.15 -4.07 0.17; Si -0.30 -2.28 -1.67; Cl -1.53 -3.81 -2.16; Cl -1.34 -0.62 -2.38; Cl 1.38 -2.49 -2.76"}]}], "rates": {"°C": [100, 200, 300, 400], "log10_rate_constant_cm3_per_molecule_and_s": {"ωB97M-V": [-49.7, -42.6, -38.0, -34.7], "PW6B95-D3(BJ)": [-45.3, -39.2, -35.1, -32.3], "PBE0-D3(BJ)": [-47.5, -40.9, -36.6, -33.5], "r²SCAN-D4": [-50.0, -42.9, -38.2, -34.9], "range": [4.7, 3.7, 3.1, 2.6]}, "ωB97M-V_log10_chance_per_collision": [-39.9, -32.9, -28.3, -25.1], "ωB97M-V_limited_at_300_°C_by": "a saddle", "ωB97M-V_tunnelling_factor_at_the_highest_saddle": [1.0, 1.0, 1.0, 1.0]}, "doubts": ["Some of these results are doubtful; see the notes after them."], "notes_on_the_results": {"doubts": ["In ωB97X-D3(BJ) MoO2(SiCl3)I has a singlet form at least 43 kJ/mol lower, in which a new Si–O bond has formed, so it may not last.", "DFT didn't confirm the potential's lowest saddle for a stage of the singlet path, so the one given is from its next, which was up to 39 kJ/mol higher."]}, "run_times": ["search over shapes, conformers and spins, with the learned potential OrbMol-v2, 4 runs (5 to 8 atoms): 12 to 33 s each on 4 vCPUs (AMD EPYC, Intel Xeon).", "ωB97X-D3(BJ) relaxations and vibrations, and single points in four functionals, in PySCF, 3 runs (5 to 8 atoms): 157 to 576 s each on 8 vCPUs (AMD EPYC).", "ωB97X-D3(BJ) relaxations and vibrations, and single points in four functionals, in PySCF (8 atoms): 874 s on 16 vCPUs (AMD EPYC).", "search for a reaction's path, with the learned potential OrbMol-v2, 2 runs (13 atoms): 255 to 278 s each on 16 vCPUs (AMD EPYC, Intel Xeon).", "ωB97X-D3(BJ) saddle search and vibrations, and single points in four functionals, in PySCF, 2 runs (13 atoms): 22,278 to 28,030 s each on 32 vCPUs (AMD EPYC).", "CCSD(T) in a triple-zeta basis, and MP2 in that and a quadruple-zeta one, in PySCF, 2 runs (5 atoms): 537 to 1,362 s each on 8 vCPUs (AMD EPYC).", "CCSD(T) in a triple-zeta basis, and MP2 in that and a quadruple-zeta one, in PySCF, 2 runs (8 atoms): 1,452 to 3,477 s each on 16 vCPUs (AMD EPYC)."]}